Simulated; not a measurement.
{"material": "Fm-3m CaS(100) on P4₂/nmc ZrO₂(001)", "family": "junctions of semiconductors and insulators", "design": {"substrate": "ZrO2 P4_2/nmc", "film": "CaS", "fit": 1}, "method": "One abrupt interface between two stoichiometric slabs in vacuum, at 0 K, with the film strained to the substrate. Indices are on the axes of each space group's standard setting. Each crystal was relaxed beforehand in r²SCAN+rVV10 in VASP. The learned potential PET-MAD ranked its faces and endings, and with D3 chose the arrangement, and but for magnetic metals and some other magnets set the film's thinning and inner displacements and each slab's far face, which DFT holds as they are. r²SCAN+rVV10 in our DFT code (PAW, 480 eV, dipole correction) relaxed up to 6 Å on each side of the interface, and the same atoms of each slab alone, for up to three pairs of endings. The values are those of the pair with the highest work of separation less the cost of its two cuts, which is the potential's less what the bare slabs gain in DFT. Band edges are those of the unstrained bulk crystals in HSE06, plus any spin–orbit shift from r²SCAN in VASP, lined up by the atoms' potentials in each slab's middle, and followed to the interface along any field there.", "check_against_measurements": {"summary": "The valence offsets were compared with published measurements on 103 pairs, whatever face was measured, and the conduction offsets on 40, many of them derived from measured gaps. They were 0.91 and 0.93 eV off (root mean square). Half of the valence offsets were within 0.38 eV, but 19 missed by over 1 eV, and the worst by 3.9 eV. Sorted afterwards, those with a face that is said to be made neutral by a partly filled plane, or with a warning of a field, did no better than predicting no change, and those with a gap of over 6 eV were about 1.2 eV off. The work and the dipole are unchecked. About a fifth of the library was added after this comparison: most of its magnets, ordered alloys and semimetals, every crystal of over 24 atoms, and those with Pr, Nd or a noble gas.", "properties": {"valence offset": {"bar": "missed, with a mean error in a change of 0.92 eV, against a bar of 0.35 and 1.76 for predicting no change", "least_change_taken_as_resolved": "0.95 eV"}, "conduction offset": {"bar": "missed, with a mean error in a change of 0.70 eV, against a bar of 0.35 and 1.42 for predicting no change", "least_change_taken_as_resolved": "0.95 eV"}}}, "known_limit": "Our DFT code often warns that a k-mesh, which is shifted off Γ, lacks the crystal's symmetry. For 107 bulk crystals with that warning, the HSE06 gaps were within 0.1 eV of VASP's. Its effect on the slabs is untested.", "warnings": ["Nothing tests how far the two crystals would react in time, or whether this interface could be grown. Other faces, endings or oxygen contents can give very different values."], "substrate": {"formula": "ZrO2", "space_group": "P4_2/nmc", "lattice_lengths_A": [3.596, 3.596, 5.201], "face": "(001)", "cells_in_the_ending": 1, "outer_planes_before_relaxing": "O, Zr at 1.0 Å, O at 2.1 Å, O at 2.6 Å", "on_the_relaxed_bare_face": "each element's outermost atom lies at a depth of 0.0 Å for O and 0.9 Å for Zr", "hse06_gap_eV": 5.69, "r2scan_rvv10_gap_without_spin_orbit_coupling_eV": 4.58, "spin_orbit_coupling_included": true, "bare_ionisation_energy_eV": 8.89, "bare_electron_affinity_eV": 3.2}, "film": {"formula": "CaS", "space_group": "Fm-3m", "lattice_lengths_A": [5.684, 5.684, 5.684], "face": "(100)", "cells_in_the_ending": 1, "outer_planes_before_relaxing": "CaS, CaS at 2.8 Å", "on_the_relaxed_bare_face": "each element's outermost atom lies at a depth of 0.0 Å for S and 0.1 Å for Ca", "note": "The lattice lengths are the unstrained crystal's, and the bare levels the strained film's.", "hse06_gap_eV": 3.4, "r2scan_rvv10_gap_without_spin_orbit_coupling_eV": 2.75, "spin_orbit_coupling_included": false, "bare_ionisation_energy_eV": 5.46, "bare_electron_affinity_eV": 2.06}, "fit": "4 cells of CaS(100) on 5 of ZrO₂(001), with [01-1] along [120], in 64.7 Å² and 161 atoms; the film is strained by +0.0% and +0.0% in the plane and +0.2% along its normal", "values": {"valence_offset_eV": 2.88, "conduction_offset_eV": 0.58, "work_of_separation_J_per_m2": 0.55, "shortest_distance_across_A": 2.5, "interface_dipole_eV": -0.56, "alignment": "staggered (type II), with the lower conduction edge in ZrO₂ and the higher valence edge in CaS"}, "standard_errors": {}, "definitions": {"valence_offset_eV": "The film's valence edge less the substrate's.", "conduction_offset_eV": "The film's conduction edge less the substrate's.", "work_of_separation_J_per_m2": "The energy to part the interface into two relaxed slabs, with the film still strained.", "shortest_distance_across_A": "The shortest distance between an atom of the substrate and one of the film.", "interface_dipole_eV": "How far joining raises the film's levels against the substrate's, from where a common vacuum level puts them."}, "search": ["the learned potential PET-MAD, with D3's dispersion, relaxed 32 placings, and has a work of separation of 0.66 J/m² for this one", "ZrO₂ ends, before relaxing and in one cell of its face, in O, Zr at 1.0 Å, O at 2.1 Å, O at 2.6 Å", "CaS ends, before relaxing and in one cell of its face, in CaS, CaS at 2.8 Å"], "other_endings": [], "bonding": "shortest distance across 2.50 Å (Ca–O, the film's atom first); contacts within 1.17 times their covalent radii and 0.7 Å of both atoms' shortest: Ca–O 6.2 per nm² at 2.50–2.56 Å, S–Zr 1.5 per nm² at 2.68 Å", "structure": {"cell_A": [[3.596, 7.192, 0.0], [-7.192, 3.596, 0.0], [0.0, 0.0, 50.4]], "symbols": "O Zr O O Zr O O Zr O O Zr O O Zr O O Zr O O Zr O O Zr O O Zr O O Zr O O Zr O O Zr O O Zr O O Zr O O Zr O O Zr O O Zr O O Zr O O Zr O O Zr O O Zr O O Zr O O Zr O O Zr O O Zr O O Zr O O Zr O O Zr O O Zr O O Zr O O Zr O O Zr O O Zr O O Zr O O Zr O Ca S Ca S Ca S Ca S Ca S Ca S Ca S Ca S Ca S Ca S Ca S Ca S Ca S Ca S Ca S Ca S Ca S Ca S Ca S Ca S Ca S Ca S Ca S Ca S Ca S Ca S Ca S Ca S", "substrate_atoms": 105, "positions_from_the_learned_potential_A": [[-1.82, 3.6, 6.62], [-1.81, 5.4, 7.57], [-3.61, 5.4, 8.51], [-1.81, 3.6, 9.24], [-3.61, 3.6, 10.21], [-3.6, 5.4, 11.22], [-1.8, 3.6, 11.82], [-1.8, 5.39, 12.83], [-3.6, 5.39, 13.87], [-1.8, 3.6, 14.39], [-3.6, 3.6, 15.43], [-3.6, 5.39, 16.47], [-1.8, 3.6, 16.99], [-1.8, 5.39, 18.03], [-3.59, 5.4, 19.07], [-1.81, 3.64, 19.7], [-3.62, 3.65, 20.63], [-4.05, 5.37, 21.6], [-2.06, 3.79, 22.52], [-1.94, 5.4, 23.74], [-4.01, 5.18, 24.32], [-1.82, 7.2, 6.62], [-1.81, 9.0, 7.57], [-3.61, 9.0, 8.51], [-1.81, 7.2, 9.24], [-3.61, 7.19, 10.21], [-3.6, 8.99, 11.22], [-1.8, 7.19, 11.82], [-1.8, 8.99, 12.83], [-3.6, 8.99, 13.87], [-1.8, 7.19, 14.39], [-3.6, 7.19, 15.43], [-3.6, 8.99, 16.47], [-1.8, 7.19, 16.99], [-1.8, 8.99, 18.03], [-3.6, 9.03, 19.06], [-1.81, 7.18, 19.71], [-3.62, 7.12, 20.67], [-3.68, 8.93, 21.63], [-2.06, 6.99, 22.53], [-1.92, 8.93, 23.16], [-3.58, 8.83, 24.31], [-5.41, 3.6, 6.62], [-5.41, 5.4, 7.57], [-0.02, 1.81, 8.51], [-5.41, 3.6, 9.24], [3.58, 7.19, 10.21], [-0.01, 1.8, 11.22], [-5.4, 3.6, 11.82], [-5.39, 5.39, 12.83], [0.0, 1.8, 13.87], [-5.39, 3.6, 14.39], [0.0, 0.0, 15.43], [0.0, 1.8, 16.47], [-5.39, 3.6, 16.99], [-5.39, 5.39, 18.03], [0.0, 1.81, 19.07], [-5.41, 3.61, 19.66], [-0.01, 0.01, 20.65], [-0.22, 1.88, 21.64], [-5.77, 3.6, 22.41], [-5.69, 5.42, 23.28], [-0.36, 2.05, 24.3], [1.78, 3.6, 6.62], [1.78, 5.4, 7.57], [-0.02, 5.4, 8.51], [1.78, 3.6, 9.24], [-0.02, 3.6, 10.21], [-0.01, 5.4, 11.22], [1.8, 3.6, 11.82], [1.8, 5.39, 12.83], [0.0, 5.39, 13.87], [-5.39, 7.19, 14.39], [0.0, 3.6, 15.43], [0.0, 5.39, 16.47], [-5.39, 7.19, 16.99], [1.8, 5.39, 18.03], [-0.0, 5.42, 19.07], [1.79, 3.63, 19.64], [0.03, 3.67, 20.64], [0.02, 5.42, 21.65], [1.61, 3.62, 22.4], [1.79, 5.41, 23.27], [0.11, 5.65, 24.31], [1.78, 7.2, 6.62], [-1.81, 1.8, 7.57], [-3.61, 1.81, 8.51], [1.78, 7.2, 9.24], [-0.02, 7.19, 10.21], [-0.01, 8.99, 11.22], [1.8, 7.19, 11.82], [-1.8, 1.8, 12.83], [-3.6, 1.8, 13.87], [1.8, 7.19, 14.39], [0.0, 7.19, 15.43], [-3.6, 1.8, 16.47], [1.8, 7.19, 16.99], [-1.8, 1.8, 18.03], [-3.59, 1.82, 19.04], [1.79, 7.21, 19.62], [0.03, 7.16, 20.61], [-0.18, 8.99, 21.58], [1.77, 7.2, 22.31], [-2.0, 1.86, 23.16], [-0.16, 8.9, 24.1], [-2.84, 8.16, 43.69], [-3.73, 1.87, 43.78], [-3.73, 1.87, 40.94], [-2.84, 8.17, 40.9], [-2.84, 8.17, 38.08], [-3.74, 1.87, 38.08], [-3.74, 1.87, 35.23], [-2.84, 8.17, 35.23], [-2.84, 8.17, 32.38], [-3.74, 1.87, 32.38], [-3.74, 1.87, 29.57], [-2.85, 8.14, 29.55], [-2.94, 8.27, 26.66], [-3.73, 1.89, 26.92], [-4.63, 4.57, 43.69], [-1.94, 5.47, 43.78], [-1.94, 5.47, 40.94], [-4.64, 4.57, 40.9], [-4.64, 4.57, 38.08], [-1.94, 5.47, 38.08], [-1.94, 5.47, 35.23], [-4.64, 4.57, 35.23], [-4.64, 4.57, 32.38], [-1.94, 5.47, 32.38], [-1.94, 5.46, 29.51], [-4.62, 4.59, 29.56], [-4.58, 4.55, 26.66], [-1.94, 5.47, 26.46], [0.76, 6.37, 43.69], [-0.14, 0.07, 43.78], [-0.14, 0.08, 40.94], [0.76, 6.37, 40.9], [0.76, 6.37, 38.08], [-0.14, 0.07, 38.08], [-0.14, 0.07, 35.23], [0.76, 6.37, 35.23], [0.76, 6.37, 32.38], [-0.14, 0.07, 32.38], [3.45, 7.26, 29.53], [0.74, 6.35, 29.55], [0.71, 6.38, 26.65], [3.45, 7.26, 26.81], [-1.04, 2.77, 43.69], [1.66, 3.67, 43.78], [1.66, 3.67, 40.94], [-1.04, 2.77, 40.9], [-1.04, 2.77, 38.08], [1.66, 3.67, 38.08], [1.66, 3.67, 35.23], [-1.04, 2.77, 35.23], [-1.04, 2.77, 32.38], [1.66, 3.67, 32.38], [1.66, 3.67, 29.49], [-1.03, 2.79, 29.56], [-0.94, 2.64, 26.66], [1.65, 3.66, 26.66]], "relaxed_positions_A": [[-1.82, 3.6, 6.62], [-1.81, 5.4, 7.57], [-3.61, 5.4, 8.51], [-1.81, 3.6, 9.24], [-3.61, 3.6, 10.21], [-3.6, 5.4, 11.22], [-1.8, 3.6, 11.82], [-1.8, 5.39, 12.83], [-3.6, 5.39, 13.87], [-1.8, 3.6, 14.39], [-3.6, 3.6, 15.43], [-3.6, 5.39, 16.47], [-1.8, 3.6, 16.99], [-1.8, 5.39, 18.03], [-3.59, 5.38, 19.06], [-1.8, 3.63, 19.68], [-3.62, 3.65, 20.63], [-4.04, 5.36, 21.58], [-2.02, 3.79, 22.48], [-1.93, 5.39, 23.75], [-3.98, 5.15, 24.28], [-1.82, 7.2, 6.62], [-1.81, 9.0, 7.57], [-3.61, 9.0, 8.51], [-1.81, 7.2, 9.24], [-3.61, 7.19, 10.21], [-3.6, 8.99, 11.22], [-1.8, 7.19, 11.82], [-1.8, 8.99, 12.83], [-3.6, 8.99, 13.87], [-1.8, 7.19, 14.39], [-3.6, 7.19, 15.43], [-3.6, 8.99, 16.47], [-1.8, 7.19, 16.99], [-1.8, 8.99, 18.03], [-3.6, 9.0, 19.04], [-1.82, 7.16, 19.69], [-3.63, 7.11, 20.68], [-3.65, 8.92, 21.62], [-2.01, 6.97, 22.49], [-1.88, 8.91, 23.16], [-3.53, 8.77, 24.28], [-5.41, 3.6, 6.62], [-5.41, 5.4, 7.57], [-0.02, 1.81, 8.51], [-5.41, 3.6, 9.24], [3.58, 7.19, 10.21], [-0.01, 1.8, 11.22], [-5.4, 3.6, 11.82], [-5.39, 5.39, 12.83], [0.0, 1.8, 13.87], [-5.39, 3.6, 14.39], [0.0, 0.0, 15.43], [0.0, 1.8, 16.47], [-5.39, 3.6, 16.99], [-5.39, 5.39, 18.03], [0.0, 1.79, 19.05], [-5.41, 3.58, 19.65], [-0.02, -0.0, 20.67], [-0.17, 1.88, 21.62], [-5.74, 3.59, 22.41], [-5.68, 5.42, 23.3], [-0.35, 2.09, 24.27], [1.78, 3.6, 6.62], [1.78, 5.4, 7.57], [-0.02, 5.4, 8.51], [1.78, 3.6, 9.24], [-0.02, 3.6, 10.21], [-0.01, 5.4, 11.22], [1.8, 3.6, 11.82], [1.8, 5.39, 12.83], [0.0, 5.39, 13.87], [-5.39, 7.19, 14.39], [0.0, 3.6, 15.43], [0.0, 5.39, 16.47], [-5.39, 7.19, 16.99], [1.8, 5.39, 18.03], [-0.01, 5.41, 19.05], [1.79, 3.61, 19.62], [0.03, 3.66, 20.65], [0.09, 5.42, 21.62], [1.66, 3.61, 22.39], [1.82, 5.39, 23.3], [0.12, 5.65, 24.28], [1.78, 7.2, 6.62], [-1.81, 1.8, 7.57], [-3.61, 1.81, 8.51], [1.78, 7.2, 9.24], [-0.02, 7.19, 10.21], [-0.01, 8.99, 11.22], [1.8, 7.19, 11.82], [-1.8, 1.8, 12.83], [-3.6, 1.8, 13.87], [1.8, 7.19, 14.39], [0.0, 7.19, 15.43], [-3.6, 1.8, 16.47], [1.8, 7.19, 16.99], [-1.8, 1.8, 18.03], [-3.59, 1.8, 19.02], [1.79, 7.19, 19.62], [0.02, 7.14, 20.61], [-0.14, 8.99, 21.56], [1.83, 7.19, 22.31], [-1.98, 1.85, 23.15], [-0.12, 8.86, 24.07], [-2.84, 8.17, 43.66], [-3.73, 1.87, 43.75], [-3.73, 1.87, 40.91], [-2.84, 8.17, 40.87], [-2.84, 8.17, 38.05], [-3.74, 1.87, 38.05], [-3.74, 1.87, 35.2], [-2.84, 8.17, 35.2], [-2.84, 8.17, 32.35], [-3.74, 1.87, 32.35], [-3.74, 1.88, 29.56], [-2.85, 8.14, 29.51], [-2.93, 8.27, 26.66], [-3.73, 1.9, 26.88], [-4.63, 4.57, 43.66], [-1.94, 5.47, 43.75], [-1.94, 5.47, 40.91], [-4.64, 4.57, 40.87], [-4.64, 4.57, 38.05], [-1.94, 5.47, 38.05], [-1.94, 5.47, 35.2], [-4.64, 4.57, 35.2], [-4.64, 4.57, 32.35], [-1.94, 5.47, 32.35], [-1.94, 5.47, 29.54], [-4.62, 4.6, 29.52], [-4.58, 4.55, 26.68], [-1.93, 5.47, 26.42], [0.76, 6.37, 43.66], [-0.14, 0.08, 43.75], [-0.14, 0.08, 40.91], [0.76, 6.37, 40.87], [0.76, 6.37, 38.05], [-0.14, 0.08, 38.05], [-0.14, 0.08, 35.2], [0.76, 6.37, 35.2], [0.76, 6.37, 32.35], [-0.14, 0.08, 32.35], [3.45, 7.27, 29.52], [0.74, 6.35, 29.5], [0.7, 6.4, 26.66], [3.45, 7.26, 26.73], [-1.04, 2.77, 43.66], [1.66, 3.67, 43.75], [1.66, 3.67, 40.91], [-1.04, 2.77, 40.87], [-1.04, 2.77, 38.05], [1.66, 3.67, 38.05], [1.66, 3.67, 35.2], [-1.04, 2.77, 35.2], [-1.04, 2.77, 32.35], [1.66, 3.67, 32.35], [1.66, 3.67, 29.49], [-1.03, 2.8, 29.51], [-0.94, 2.66, 26.67], [1.66, 3.67, 26.59]], "largest_force_eV_per_A": 0.063}, "run_times": ["structure search with the learned potential PET-MAD and D3 (161 atoms): 276 s on 16 vCPUs (Intel Xeon).", "r²SCAN+rVV10 potentials and edges of a bulk crystal in our DFT code, 2 runs (2 to 6 atoms): 4 s each on 16 vCPUs (AMD EPYC).", "HSE06 band edges of a bulk crystal in our DFT code, 2 runs (2 to 6 atoms): 6 to 10 s each on 16 vCPUs (AMD EPYC, Intel Xeon).", "r²SCAN+rVV10 relaxation of a slab in our DFT code, 3 runs (56 to 161 atoms): 32 to 859 s each on 16 vCPUs (AMD EPYC, Intel Xeon).", "r²SCAN+rVV10 single point of a slab in our DFT code, 3 runs (56 to 161 atoms): 83 to 408 s each on 16 vCPUs (AMD EPYC, Intel Xeon)."]}